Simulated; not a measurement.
{"series": "Ordered monolayers: R = pentafluorophenyl; bare Ta(110); 4.35 molecules per nm²", "what_changes": "the head", "about": "These values are gathered from the members' own records, and the series may have further members that aren't given here. A pair of members is compared in the methods that have both. The methods disagree on it if two put it in opposite orders, each by more than any stated margin, and it's otherwise too close to tell if one is within that margin. Signs are counted likewise. A percentage is null where the mean size is within the margin. Agreement between methods doesn't show that they're right.", "quantities": [{"quantity": "the energy of the equation, per molecule, in eV", "methods_and_checks": ["Plane-wave PAW DFT in VASP 6.6.1, at 0 K with no vibrations. rev-vdW-DF2 relaxed the structures, and r²SCAN+rVV10, optB88-vdW and BEEF-vdW are single points on those. These calculations missed our marks against measured monolayers, as their changes of work function are off by 69 to 87%, mostly too negative, and their energies are unchecked. A second, harder search of 55 random layers found a packing over 0.1 eV lower for 3 of them, by up to 0.3 eV (16%). It moved their changes of work function, which depend strongly on the packing, by about 0.14 eV (12%) on average, and by up to 1.6 eV."], "members": [{"member": "R–COOH → RCOO* + ½ H₂", "note": "A carboxylate has bent over, and binds through its carbon too, with two single C–O bonds. Its dipole is unlike the upright form's.", "rev-vdW-DF2": -3.69, "r²SCAN+rVV10": -4.22, "optB88-vdW": -3.94, "BEEF-vdW": -3.01}, {"member": "R–PO(OH)₂ → RPO₃H* + ½ H₂", "rev-vdW-DF2": -3.33, "r²SCAN+rVV10": -3.67, "optB88-vdW": -3.69, "BEEF-vdW": -2.88}, {"member": "R–SH → RS* + ½ H₂", "rev-vdW-DF2": -2.93, "r²SCAN+rVV10": -3.35, "optB88-vdW": -3.07, "BEEF-vdW": -2.62}], "agreement": {"margin": 0.1, "all methods": {"on_each_member's_sign": {"agree": 3, "disagree": 0}, "on_each_pair's_order": {"agree": 3, "disagree": 0}}, "r²SCAN+rVV10 against rev-vdW-DF2": {"on_each_member's_sign": {"agree": 3, "disagree": 0}, "on_each_pair's_order": {"agree": 3, "disagree": 0}, "mean_difference": -0.43, "mean_absolute_difference_as_percent_of_the_mean_size": 13.0, "mean_absolute_difference_in_changes_between_members_as_percent_of_their_mean_size": 25.0}, "optB88-vdW against rev-vdW-DF2": {"on_each_member's_sign": {"agree": 3, "disagree": 0}, "on_each_pair's_order": {"agree": 3, "disagree": 0}, "mean_difference": -0.25, "mean_absolute_difference_as_percent_of_the_mean_size": 7.5, "mean_absolute_difference_in_changes_between_members_as_percent_of_their_mean_size": 28.9}, "BEEF-vdW against rev-vdW-DF2": {"on_each_member's_sign": {"agree": 3, "disagree": 0}, "on_each_pair's_order": {"agree": 3, "disagree": 0}, "mean_difference": 0.48, "mean_absolute_difference_as_percent_of_the_mean_size": 14.5, "mean_absolute_difference_in_changes_between_members_as_percent_of_their_mean_size": 48.7}}}, {"quantity": "the change of work function, in eV", "methods_and_checks": ["Plane-wave PAW DFT in VASP 6.6.1, at 0 K with no vibrations. rev-vdW-DF2 relaxed the structures, and r²SCAN+rVV10, optB88-vdW and BEEF-vdW are single points on those. These calculations missed our marks against measured monolayers, as their changes of work function are off by 69 to 87%, mostly too negative, and their energies are unchecked. A second, harder search of 55 random layers found a packing over 0.1 eV lower for 3 of them, by up to 0.3 eV (16%). It moved their changes of work function, which depend strongly on the packing, by about 0.14 eV (12%) on average, and by up to 1.6 eV."], "members": [{"member": "R–COOH → RCOO* + ½ H₂", "note": "A carboxylate has bent over, and binds through its carbon too, with two single C–O bonds. Its dipole is unlike the upright form's.", "rev-vdW-DF2": 0.43, "r²SCAN+rVV10": 0.28, "optB88-vdW": 0.52, "BEEF-vdW": 0.57}, {"member": "R–PO(OH)₂ → RPO₃H* + ½ H₂", "rev-vdW-DF2": -1.09, "r²SCAN+rVV10": -1.4, "optB88-vdW": -1.02, "BEEF-vdW": -0.97}, {"member": "R–SH → RS* + ½ H₂", "rev-vdW-DF2": -0.23, "r²SCAN+rVV10": -0.44, "optB88-vdW": -0.16, "BEEF-vdW": -0.09}], "agreement": {"margin": 0.3, "all methods": {"on_each_member's_sign": {"agree": 1, "disagree": 0, "too_close_to_tell": 2}, "on_each_pair's_order": {"agree": 3, "disagree": 0}}, "r²SCAN+rVV10 against rev-vdW-DF2": {"on_each_member's_sign": {"agree": 1, "disagree": 0, "too_close_to_tell": 2}, "on_each_pair's_order": {"agree": 3, "disagree": 0}, "mean_difference": -0.223, "mean_absolute_difference_as_percent_of_the_mean_size": 38.3, "mean_absolute_difference_in_changes_between_members_as_percent_of_their_mean_size": 10.5}, "optB88-vdW against rev-vdW-DF2": {"on_each_member's_sign": {"agree": 2, "disagree": 0, "too_close_to_tell": 1}, "on_each_pair's_order": {"agree": 3, "disagree": 0}, "mean_difference": 0.0767, "mean_absolute_difference_as_percent_of_the_mean_size": 13.1, "mean_absolute_difference_in_changes_between_members_as_percent_of_their_mean_size": 1.3}, "BEEF-vdW against rev-vdW-DF2": {"on_each_member's_sign": {"agree": 2, "disagree": 0, "too_close_to_tell": 1}, "on_each_pair's_order": {"agree": 3, "disagree": 0}, "mean_difference": 0.133, "mean_absolute_difference_as_percent_of_the_mean_size": 22.9, "mean_absolute_difference_in_changes_between_members_as_percent_of_their_mean_size": 1.3}}}]}